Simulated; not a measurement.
{"formula": "SrPd(SeO3)2", "space_group": "C2/c", "property": "infrared spectrum", "method": {"name": "r²SCAN, from the harmonic vibrations at Γ and the Born charges", "program": "dft", "known_error": "In our tests of r²SCAN on 200 measured infrared and Raman lines of 41 crystals, half of the frequencies were within 1.6% and nine in ten within 7%, soft ones worst, but no intensity was compared with a measurement."}, "notes": ["By symmetry, the optical modes are 13Ag + 14Bg, seen in Raman spectra alone; and 15Au + 15Bu, seen in infrared spectra alone.", "Only a few kinds of bond are examined in naming a mode's motion, so it may also stretch others.", "The lines are at their harmonic, transverse frequencies. Stability away from Γ wasn't calculated. Intensities are areas, averaged over directions and for a mole of the formula as it's written. A relative one has the largest as 100, and is null where symmetry forbids the line. Brackets give the direction of the field that is absorbed. Only the main shares of the kinetic energy are given.", "The remaining notes are on the crystal's structure and ground state.", "In our tests on compounds of Rh, Ir, Pd, Pt or Au with oxygen or a halogen, the gap in r²SCAN was typically 30 to 50% narrower than HSE06's, which may itself be too wide."], "structure": {"cell": {"a": 8.161, "b": 5.187, "c": 15.038, "beta": 91.53}, "sites": [["Sr", "4e", 0, 0.0587, 0.25], ["Pd", "4a", 0, 0, 0], ["Se", "8f", 0.1423, 0.4924, 0.0946], ["O", "8f", 0.0484, 0.2122, 0.6099], ["O", "8f", 0.0325, 0.2977, 0.4147], ["O", "8f", 0.2005, 0.4278, 0.1993]], "relaxed_in": "r²SCAN", "starting_structure": "a guess, made by putting other elements into another crystal's structure, and relaxing or resizing it with learned potentials"}, "values": {"infrared_active_lines": 30, "strongest_line_cm-1": 628, "its_intensity_km_per_mol": 1607, "total_intensity_km_per_mol": 4985, "highest_polar_longitudinal_frequency_cm-1": 862, "lines": [{"frequency_cm-1": 39, "symmetry": "Bg", "relative_intensity": null, "raman_active": true, "kinetic_energy": "Sr 35%, Se 35%, O 30%", "motion": "shifts SeO₃ groups"}, {"frequency_cm-1": 49, "symmetry": "Au (∥ b)", "relative_intensity": 0, "raman_active": false, "kinetic_energy": "Se 39%, Pd 38%, O 22%", "motion": "shifts SeO₃ groups"}, {"frequency_cm-1": 61, "symmetry": "Bu (⊥ b)", "relative_intensity": 0, "raman_active": false, "kinetic_energy": "Se 39%, Pd 36%, O 24%", "motion": "shifts SeO₃ groups"}, {"frequency_cm-1": 64, "symmetry": "Ag", "relative_intensity": null, "raman_active": true, "kinetic_energy": "Sr 50%, Se 33%, O 18%"}, {"frequency_cm-1": 78, "symmetry": "Ag", "relative_intensity": null, "raman_active": true, "kinetic_energy": "Se 48%, O 45%", "motion": "shifts SeO₃ groups"}, {"frequency_cm-1": 84, "symmetry": "Au (∥ b)", "relative_intensity": 0, "raman_active": false, "kinetic_energy": "Se 42%, Pd 32%, O 24%", "motion": "shifts SeO₃ groups"}, {"frequency_cm-1": 91, "symmetry": "Bg", "relative_intensity": null, "raman_active": true, "kinetic_energy": "Se 39%, Sr 37%, O 25%"}, {"frequency_cm-1": 95, "symmetry": "Au (∥ b)", "relative_intensity": 3, "raman_active": false, "kinetic_energy": "Sr 43%, O 24%, Se 17%"}, {"frequency_cm-1": 96, "symmetry": "Bu (⊥ b)", "relative_intensity": 1, "raman_active": false, "kinetic_energy": "Sr 55%, Pd 29%"}, {"frequency_cm-1": 117, "symmetry": "Bg", "relative_intensity": null, "raman_active": true, "kinetic_energy": "Se 38%, O 32%, Sr 30%"}, {"frequency_cm-1": 120, "symmetry": "Ag", "relative_intensity": null, "raman_active": true, "kinetic_energy": "Se 61%, O 28%", "motion": "shifts SeO₃ groups"}, {"frequency_cm-1": 123, "symmetry": "Bg", "relative_intensity": null, "raman_active": true, "kinetic_energy": "Se 61%, O 30%", "motion": "shifts SeO₃ groups"}, {"frequency_cm-1": 126, "symmetry": "Au (∥ b)", "relative_intensity": 1, "raman_active": false, "kinetic_energy": "O 37%, Pd 31%, Sr 27%"}, {"frequency_cm-1": 128, "symmetry": "Bu (⊥ b)", "relative_intensity": 3, "raman_active": false, "kinetic_energy": "O 42%, Pd 28%, Sr 18%"}, {"frequency_cm-1": 140, "symmetry": "Ag", "relative_intensity": null, "raman_active": true, "kinetic_energy": "Se 43%, O 29%, Sr 28%", "motion": "shifts SeO₃ groups"}, {"frequency_cm-1": 162, "symmetry": "Bu (⊥ b)", "relative_intensity": 10, "raman_active": false, "kinetic_energy": "Sr 75%"}, {"frequency_cm-1": 170, "symmetry": "Ag", "relative_intensity": null, "raman_active": true, "kinetic_energy": "O 87%", "motion": "turns SeO₃ groups"}, {"frequency_cm-1": 170, "symmetry": "Au (∥ b)", "relative_intensity": 0, "raman_active": false, "kinetic_energy": "Pd 45%, Se 33%, O 18%"}, {"frequency_cm-1": 172, "symmetry": "Bg", "relative_intensity": null, "raman_active": true, "kinetic_energy": "O 70%, Sr 21%", "motion": "turns SeO₃ groups"}, {"frequency_cm-1": 174, "symmetry": "Bu (⊥ b)", "relative_intensity": 0, "raman_active": false, "kinetic_energy": "Pd 44%, Se 35%"}, {"frequency_cm-1": 188, "symmetry": "Bg", "relative_intensity": null, "raman_active": true, "kinetic_energy": "Sr 62%, O 24%"}, {"frequency_cm-1": 195, "symmetry": "Bu (⊥ b)", "relative_intensity": 0, "raman_active": false, "kinetic_energy": "O 54%, Se 23%, Pd 22%", "motion": "turns SeO₃ groups"}, {"frequency_cm-1": 198, "symmetry": "Au (∥ b)", "relative_intensity": 0, "raman_active": false, "kinetic_energy": "O 52%, Se 22%, Pd 22%", "motion": "turns SeO₃ groups"}, {"frequency_cm-1": 225, "symmetry": "Au (∥ b)", "relative_intensity": 6, "raman_active": false, "kinetic_energy": "O 77%, Se 16%", "motion": "turns SeO₃ groups"}, {"frequency_cm-1": 237, "symmetry": "Ag", "relative_intensity": null, "raman_active": true, "kinetic_energy": "O 89%", "motion": "turns SeO₃ groups"}, {"frequency_cm-1": 239, "symmetry": "Bu (⊥ b)", "relative_intensity": 1, "raman_active": false, "kinetic_energy": "O 79%", "motion": "turns SeO₃ groups"}, {"frequency_cm-1": 257, "symmetry": "Bg", "relative_intensity": null, "raman_active": true, "kinetic_energy": "O 90%", "motion": "turns SeO₃ groups"}, {"frequency_cm-1": 264, "symmetry": "Bg", "relative_intensity": null, "raman_active": true, "kinetic_energy": "O 69%, Se 26%"}, {"frequency_cm-1": 268, "symmetry": "Ag", "relative_intensity": null, "raman_active": true, "kinetic_energy": "O 74%, Se 25%"}, {"frequency_cm-1": 280, "symmetry": "Au (∥ b)", "relative_intensity": 4, "raman_active": false, "kinetic_energy": "O 55%, Pd 37%"}, {"frequency_cm-1": 283, "symmetry": "Bu (⊥ b)", "relative_intensity": 0, "raman_active": false, "kinetic_energy": "O 58%, Pd 33%"}, {"frequency_cm-1": 303, "symmetry": "Bu (⊥ b)", "relative_intensity": 8, "raman_active": false, "kinetic_energy": "O 54%, Pd 24%, Se 22%"}, {"frequency_cm-1": 312, "symmetry": "Au (∥ b)", "relative_intensity": 0, "raman_active": false, "kinetic_energy": "O 58%, Se 22%, Pd 20%"}, {"frequency_cm-1": 375, "symmetry": "Bg", "relative_intensity": null, "raman_active": true, "kinetic_energy": "O 92%", "motion": "bends SeO₃ groups"}, {"frequency_cm-1": 376, "symmetry": "Ag", "relative_intensity": null, "raman_active": true, "kinetic_energy": "O 91%", "motion": "bends SeO₃ groups"}, {"frequency_cm-1": 376, "symmetry": "Bu (⊥ b)", "relative_intensity": 4, "raman_active": false, "kinetic_energy": "O 90%", "motion": "bends SeO₃ groups"}, {"frequency_cm-1": 380, "symmetry": "Au (∥ b)", "relative_intensity": 14, "raman_active": false, "kinetic_energy": "O 90%", "motion": "bends SeO₃ groups"}, {"frequency_cm-1": 480, "symmetry": "Ag", "relative_intensity": null, "raman_active": true, "kinetic_energy": "O 91%", "motion": "bends SeO₃ groups"}, {"frequency_cm-1": 481, "symmetry": "Bg", "relative_intensity": null, "raman_active": true, "kinetic_energy": "O 90%", "motion": "bends SeO₃ groups"}, {"frequency_cm-1": 509, "symmetry": "Au (∥ b)", "relative_intensity": 5, "raman_active": false, "kinetic_energy": "O 85%", "motion": "bends SeO₃ groups"}, {"frequency_cm-1": 510, "symmetry": "Bu (⊥ b)", "relative_intensity": 3, "raman_active": false, "kinetic_energy": "O 85%", "motion": "bends SeO₃ groups"}, {"frequency_cm-1": 547, "symmetry": "Ag", "relative_intensity": null, "raman_active": true, "kinetic_energy": "O 89%", "motion": "bends SeO₃ groups"}, {"frequency_cm-1": 547, "symmetry": "Bg", "relative_intensity": null, "raman_active": true, "kinetic_energy": "O 89%", "motion": "bends SeO₃ groups"}, {"frequency_cm-1": 579, "symmetry": "Bu (⊥ b)", "relative_intensity": 22, "raman_active": false, "kinetic_energy": "O 78%", "motion": "bends SeO₃ groups"}, {"frequency_cm-1": 595, "symmetry": "Au (∥ b)", "relative_intensity": 7, "raman_active": false, "kinetic_energy": "O 80%", "motion": "stretches Pd–O"}, {"frequency_cm-1": 620, "symmetry": "Bu (⊥ b)", "relative_intensity": 20, "raman_active": false, "kinetic_energy": "O 85%", "motion": "stretches Se–O antisymmetrically"}, {"frequency_cm-1": 628, "symmetry": "Au (∥ b)", "relative_intensity": 100, "raman_active": false, "kinetic_energy": "O 85%", "motion": "stretches Se–O antisymmetrically"}, {"frequency_cm-1": 633, "symmetry": "Ag", "relative_intensity": null, "raman_active": true, "kinetic_energy": "O 86%", "motion": "stretches Se–O antisymmetrically"}, {"frequency_cm-1": 633, "symmetry": "Bg", "relative_intensity": null, "raman_active": true, "kinetic_energy": "O 86%", "motion": "stretches Se–O antisymmetrically"}, {"frequency_cm-1": 698, "symmetry": "Bu (⊥ b)", "relative_intensity": 46, "raman_active": false, "kinetic_energy": "O 86%", "motion": "stretches Se–O"}, {"frequency_cm-1": 718, "symmetry": "Au (∥ b)", "relative_intensity": 18, "raman_active": false, "kinetic_energy": "O 89%", "motion": "stretches Se–O"}, {"frequency_cm-1": 725, "symmetry": "Bg", "relative_intensity": null, "raman_active": true, "kinetic_energy": "O 89%", "motion": "stretches Se–O"}, {"frequency_cm-1": 727, "symmetry": "Ag", "relative_intensity": null, "raman_active": true, "kinetic_energy": "O 89%", "motion": "stretches Se–O"}, {"frequency_cm-1": 824, "symmetry": "Bu (⊥ b)", "relative_intensity": 33, "raman_active": false, "kinetic_energy": "O 87%", "motion": "stretches Se–O"}, {"frequency_cm-1": 857, "symmetry": "Au (∥ b)", "relative_intensity": 0, "raman_active": false, "kinetic_energy": "O 84%, Se 16%", "motion": "stretches Se–O"}, {"frequency_cm-1": 857, "symmetry": "Ag", "relative_intensity": null, "raman_active": true, "kinetic_energy": "O 84%, Se 16%", "motion": "stretches Se–O"}, {"frequency_cm-1": 860, "symmetry": "Bg", "relative_intensity": null, "raman_active": true, "kinetic_energy": "O 84%, Se 15%", "motion": "stretches Se–O"}]}, "ground_state": {"method": "r²SCAN", "program": "dft", "energy_above_hull_meV_per_atom": 0, "magnetic_order": "none"}, "notes_on_the_results": {"notes": ["The Born charges, as means over directions and each element's atoms, are 2.67 for Sr, 1.42 for Pd, 2.86 for Se and −1.64 for O. A line's dipole needn't follow from the mean Born charges, since their principal values run from 0.14 to 2.47 for Pd, from 1.53 to 3.93 for Se and from −3.13 to −0.61 for O."]}, "run_times": {"this_property": ["r²SCAN DFPT Γ-point phonons, permittivity and Born charges with their ground state (20 atoms, 48 k-points, further k-points of its own for the field's response): 80 s on 16 vCPUs (AMD EPYC)."]}}